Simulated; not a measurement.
{"formula": "Ag2Se2O7", "space_group": "P-1", "property": "elastic stiffness", "method": {"name": "r²SCAN, from the stresses under strains of about 1% with the atoms relaxed, at 0 K", "program": "dft", "known_error": "In our tests of r²SCAN on semiconductors and insulators without moments, the bulk modulus was typically 6% from the measured one (167 crystals), and the shear modulus 4%, mostly too high (57)."}, "notes": ["The constants are the independent ones, in Voigt's notation, with x along a and y in the plane of a and b.", "The first three moduli are a polycrystal's, as Hill's means of Reuss's and Voigt's bounds, and they give the sound speeds and the Debye temperature. The hydrostatic bulk modulus is a single crystal's, in the limit of zero pressure. The minimum conductivity is Cahill's estimate of what vibrations alone would carry in the same solid fully disordered, at high temperature, and isn't the crystal's.", "An elastically stable crystal can still have unstable vibrations.", "The remaining notes are on the crystal's structure and ground state.", "r²SCAN puts Cu's and Ag's filled d levels too high, so such a compound's gap is typically 0.8 to 1.5 eV too narrow, and can close."], "caution": "The crystal's structure or ground state is in some doubt; see the notes after the results.", "structure": {"cell": {"a": 7.058, "b": 6.978, "c": 7.092, "alpha": 65.54, "beta": 84.67, "gamma": 81.64}, "sites": [["Ag", "2i", 0.0898, 0.2611, 0.2444], ["Ag", "2i", 0.3789, 0.7146, 0.4148], ["Se", "2i", 0.1171, 0.2339, 0.728], ["Se", "2i", 0.3979, 0.7986, 0.8715], ["O", "2i", 0.035, 0.865, 0.3568], ["O", "2i", 0.0243, 0.3586, 0.8702], ["O", "2i", 0.2623, 0.7374, 0.7361], ["O", "2i", 0.2567, 0.0175, 0.9171], ["O", "2i", 0.2653, 0.3589, 0.5403], ["O", "2i", 0.4116, 0.1007, 0.2593], ["O", "2i", 0.4295, 0.6369, 0.111]], "relaxed_in": "r²SCAN", "starting_structure": "a guess, made by putting other elements into another crystal's structure, and relaxing or resizing it with learned potentials"}, "values": {"bulk_modulus_GPa": 36.1, "shear_modulus_GPa": 11.2, "young_modulus_GPa": 30.4, "poisson_ratio": 0.36, "elastically_stable": true, "elastic_constants_GPa": {"C11": 67.9, "C12": 33.4, "C13": 30.3, "C22": 53.7, "C23": 28.0, "C33": 58.0, "C44": 15.1, "C55": 9.9, "C66": 9.5, "C14": 2.6, "C15": -4.0, "C16": -6.2, "C24": -1.5, "C25": -1.8, "C26": -7.3, "C34": 11.5, "C35": -4.1, "C36": -1.3, "C45": 1.1, "C46": 3.8, "C56": -1.5}, "density_g_per_cm3": 5.13, "hydrostatic_bulk_modulus_GPa": 32.0, "bulk_modulus_bounds_GPa": [32.0, 40.3], "shear_modulus_bounds_GPa": [9.6, 12.8], "universal_anisotropy_index": 1.9, "bulk_over_shear_modulus": 3.23, "young_moduli_along_x_y_z_GPa": [41.8, 29.5, 30.0], "linear_compressibilities_along_x_y_z_per_TPa": [7.48, 10.2, 13.7], "longitudinal_sound_speed_km_per_s": 3.15, "transverse_sound_speed_km_per_s": 1.48, "mean_sound_speed_km_per_s": 1.66, "debye_temperature_K": 204, "minimum_lattice_thermal_conductivity_W_per_m_K": 0.58}, "ground_state": {"method": "r²SCAN", "program": "dft", "energy_above_hull_meV_per_atom": 20, "magnetic_order": "none"}, "notes_on_the_results": {"notes": ["The remaining notes are on the crystal's structure and ground state.", "Learned potentials relaxed some other structures of this formula and put them higher, and DFT didn't calculate them, so one may still be lower."]}, "run_times": {"this_property": ["r²SCAN relaxation in a fixed cell for the elastic constants, 13 runs (22 atoms, 64 k-points): from 20 s (2 steps) to 68 s (7 steps) on 16 vCPUs, summing to 8.2 min."]}}